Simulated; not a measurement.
{"material": "P-4m2 AlInAs₂(100) [zincblende (110)] on F-43m CdS(110)", "family": "junctions of semiconductors and insulators", "design": {"substrate": "CdS F-43m", "film": "AlInAs2", "fit": 1}, "method": "One abrupt interface between two stoichiometric slabs in vacuum, at 0 K, with the film strained to the substrate. Indices are on the axes of each space group's standard setting. Each crystal was relaxed beforehand in r²SCAN+rVV10 in VASP. The learned potential PET-MAD ranked its faces and endings, and with D3 chose the arrangement, and but for magnetic metals and some other magnets set the film's thinning and inner displacements and each slab's far face, which DFT holds as they are. r²SCAN+rVV10 in our DFT code (PAW, 480 eV, dipole correction) relaxed up to 6 Å on each side of the interface, and the same atoms of each slab alone, for up to three pairs of endings. The values are those of the pair with the highest work of separation less the cost of its two cuts, which is the potential's less what the bare slabs gain in DFT. Band edges are those of the unstrained bulk crystals in HSE06, plus any spin–orbit shift from r²SCAN in VASP, lined up by the atoms' potentials in each slab's middle, and followed to the interface along any field there.", "check_against_measurements": {"summary": "The valence offsets were compared with published measurements on 103 pairs, whatever face was measured, and the conduction offsets on 40, many of them derived from measured gaps. They were 0.91 and 0.93 eV off (root mean square). Half of the valence offsets were within 0.38 eV, but 19 missed by over 1 eV, and the worst by 3.9 eV. Sorted afterwards, those with a face that is said to be made neutral by a partly filled plane, or with a warning of a field, did no better than predicting no change, and those with a gap of over 6 eV were about 1.2 eV off. The work and the dipole are unchecked. About a fifth of the library was added after this comparison: most of its magnets, ordered alloys and semimetals, every crystal of over 24 atoms, and those with Pr, Nd or a noble gas.", "properties": {"valence offset": {"bar": "missed, with a mean error in a change of 0.92 eV, against a bar of 0.35 and 1.76 for predicting no change", "least_change_taken_as_resolved": "0.95 eV"}, "conduction offset": {"bar": "missed, with a mean error in a change of 0.70 eV, against a bar of 0.35 and 1.42 for predicting no change", "least_change_taken_as_resolved": "0.95 eV"}}}, "known_limit": "Our DFT code often warns that a k-mesh, which is shifted off Γ, lacks the crystal's symmetry. For 107 bulk crystals with that warning, the HSE06 gaps were within 0.1 eV of VASP's. Its effect on the slabs is untested.", "warnings": ["Under this face, AlInAs₂'s ordered cell has planes with unlike shares of In and Al, where a random alloy's are alike. So its bare levels and the values belong to this ordering and ending, and needn't be the alloy's.", "AlInAs₂ is a small ordered cell, which stands for a crystal whose mixed atoms are usually disordered. Its gap and band edges may differ from a random one's by a few tenths of an eV.", "Nothing tests how far the two crystals would react in time, or whether this interface could be grown. Other faces, endings or oxygen contents can give very different values."], "substrate": {"formula": "CdS", "space_group": "F-43m", "lattice_lengths_A": [5.862, 5.862, 5.862], "face": "(110)", "cells_in_the_ending": 1, "outer_planes_before_relaxing": "CdS, CdS at 2.1 Å", "on_the_relaxed_bare_face": "each element's outermost atom lies at a depth of 0.0 Å for S and 0.7 Å for Cd", "hse06_gap_eV": 2.11, "r2scan_rvv10_gap_without_spin_orbit_coupling_eV": 1.5, "spin_orbit_coupling_included": true, "bare_ionisation_energy_eV": 6.7, "bare_electron_affinity_eV": 4.59}, "film": {"formula": "AlInAs2", "space_group": "P-4m2", "lattice_lengths_A": [4.14, 4.14, 5.898], "face": "(100)", "cells_in_the_ending": 1, "outer_planes_before_relaxing": "AlAs, InAs at 2.1 Å", "on_the_relaxed_bare_face": "each element's outermost atom lies at a depth of 0.0 Å for As, 0.8 Å for Al and 2.2 Å for In", "note": "The lattice lengths are the unstrained crystal's, and the bare levels the strained film's.", "hse06_gap_eV": 1.4, "r2scan_rvv10_gap_without_spin_orbit_coupling_eV": 1.22, "spin_orbit_coupling_included": true, "bare_ionisation_energy_eV": 5.44, "bare_electron_affinity_eV": 4.04}, "fit": "1 cell of AlInAs₂(100) on 1 of CdS(110), with [010] along [1-10], in 24.3 Å² and 46 atoms; the film is strained by +0.1% and −0.6% in the plane and +0.3% along its normal", "values": {"valence_offset_eV": 1.39, "conduction_offset_eV": 0.68, "work_of_separation_J_per_m2": 1.57, "shortest_distance_across_A": 2.31, "interface_dipole_eV": 0.14, "alignment": "staggered (type II), with the lower conduction edge in CdS and the higher valence edge in AlInAs₂"}, "standard_errors": {}, "definitions": {"valence_offset_eV": "The film's valence edge less the substrate's.", "conduction_offset_eV": "The film's conduction edge less the substrate's.", "work_of_separation_J_per_m2": "The energy to part the interface into two relaxed slabs, with the film still strained.", "shortest_distance_across_A": "The shortest distance between an atom of the substrate and one of the film.", "interface_dipole_eV": "How far joining raises the film's levels against the substrate's, from where a common vacuum level puts them."}, "search": ["the learned potential PET-MAD, with D3's dispersion, relaxed 32 placings of 2 pairs of endings, and has a work of separation of 1.58 J/m² for this one", "CdS ends, before relaxing and in one cell of its face, in CdS, CdS at 2.1 Å", "AlInAs₂ ends, before relaxing and in one cell of its face, in AlAs, InAs at 2.1 Å", "AlInAs₂'s indices are on its ordered cell's axes, and its (100) is the (110) face of its parent zincblende"], "other_endings": ["in the same DFT with AlInAs₂ ending in InAs, AlAs at 2.1 Å, which ranks 0.26 J/m² behind: valence offset +1.15 eV, conduction offset +0.44 eV, dipole −0.24 eV and work of separation 1.31 J/m², with a bare ionisation energy of 5.31 eV for AlInAs₂ and In–S nearest across (its joined cell's furthest atom, of Cd, moved 0.11 Å)"], "bonding": "shortest distance across 2.31 Å (Al–S, the film's atom first); contacts within 1.17 times their covalent radii and 0.7 Å of both atoms' shortest: Al–S 4.1 per nm² at 2.31 Å, As–Cd 4.1 per nm² at 2.58 Å", "structure": {"cell_A": [[4.145, 0.0, 0.0], [0.0, 5.862, 0.0], [0.0, 0.0, 60.48]], "symbols": "Cd S Cd S Cd S Cd S Cd S Cd S Cd S Cd S Cd S Cd S Cd S In As Al As In As Al As In As Al As In As Al As In As Al As In As Al As", "substrate_atoms": 22, "positions_from_the_learned_potential_A": [[0.01, 0.44, 8.0], [2.08, 1.59, 7.35], [2.08, 2.96, 9.45], [0.01, 4.42, 9.62], [0.0, 0.05, 11.68], [2.08, 1.51, 11.59], [2.07, 2.93, 13.69], [0.0, 4.4, 13.69], [0.0, 0.0, 15.76], [2.07, 1.47, 15.76], [2.07, 2.93, 17.84], [0.0, 4.4, 17.84], [0.0, 0.0, 19.91], [2.07, 1.47, 19.91], [2.07, 2.93, 21.98], [0.0, 4.4, 21.98], [4.13, 0.03, 24.01], [2.06, 1.49, 24.07], [2.05, 2.97, 26.12], [4.12, 4.42, 26.07], [4.11, 5.76, 28.23], [2.04, 1.46, 28.23], [4.1, 0.16, 52.48], [2.03, 1.54, 53.13], [2.03, 2.65, 50.94], [4.1, 3.99, 50.87], [4.1, 5.6, 48.77], [2.03, 1.34, 48.81], [2.02, 2.65, 46.73], [4.1, 3.99, 46.72], [4.09, 5.58, 44.65], [2.02, 1.32, 44.65], [2.02, 2.65, 42.57], [4.1, 3.99, 42.57], [4.09, 5.58, 40.5], [2.02, 1.32, 40.5], [2.02, 2.65, 38.42], [4.1, 3.99, 38.42], [4.09, 5.58, 36.34], [2.02, 1.32, 36.35], [2.03, 2.65, 34.27], [4.1, 3.99, 34.28], [4.1, 5.58, 32.2], [2.03, 1.31, 32.2], [2.04, 2.7, 30.17], [4.11, 4.02, 30.12]], "relaxed_positions_A": [[0.01, 0.44, 8.0], [2.08, 1.59, 7.35], [2.08, 2.96, 9.45], [0.01, 4.42, 9.62], [0.0, 0.05, 11.68], [2.08, 1.51, 11.59], [2.07, 2.93, 13.69], [0.0, 4.4, 13.69], [0.0, 0.0, 15.76], [2.07, 1.47, 15.76], [2.07, 2.93, 17.84], [0.0, 4.4, 17.84], [0.0, 0.0, 19.91], [2.07, 1.47, 19.91], [2.07, 2.93, 21.98], [0.0, 4.4, 21.98], [4.13, 0.03, 24.02], [2.06, 1.49, 24.07], [2.05, 2.97, 26.14], [4.12, 4.41, 26.06], [4.11, 5.77, 28.22], [2.04, 1.45, 28.22], [4.1, 0.15, 52.5], [2.03, 1.53, 53.15], [2.04, 2.65, 50.96], [4.11, 3.99, 50.89], [4.11, 5.59, 48.79], [2.03, 1.34, 48.83], [2.03, 2.65, 46.74], [4.1, 3.98, 46.74], [4.1, 5.58, 44.67], [2.03, 1.31, 44.67], [2.03, 2.65, 42.59], [4.1, 3.98, 42.59], [4.1, 5.58, 40.51], [2.03, 1.31, 40.52], [2.03, 2.65, 38.44], [4.1, 3.98, 38.44], [4.1, 5.58, 36.36], [2.03, 1.31, 36.37], [2.03, 2.64, 34.28], [4.1, 3.99, 34.29], [4.1, 5.57, 32.21], [2.03, 1.3, 32.21], [2.04, 2.7, 30.17], [4.11, 4.01, 30.11]], "largest_force_eV_per_A": 0.026}, "run_times": ["structure search with the learned potential PET-MAD and D3 (46 atoms): 136 s on 16 vCPUs (AMD EPYC).", "r²SCAN+rVV10 potentials and edges of a bulk crystal in our DFT code, 2 runs (2 to 4 atoms): 4 to 13 s each on 16 vCPUs (AMD EPYC, Intel Xeon).", "HSE06 band edges of a bulk crystal in our DFT code, 2 runs (2 to 4 atoms): 7 s each on 16 vCPUs (AMD EPYC, Intel Xeon).", "r²SCAN+rVV10 relaxation of a slab in our DFT code, 5 runs (22 to 46 atoms): 25 to 101 s each on 16 vCPUs (AMD EPYC, Intel Xeon).", "r²SCAN+rVV10 single point of a slab in our DFT code, 5 runs (22 to 46 atoms): 13 to 49 s each on 16 vCPUs (AMD EPYC)."]}